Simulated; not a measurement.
{"formula": "Fr2RbCmCl6", "space_group": "Fm-3m", "property": "Bader charges", "method": {"name": "r²SCAN+rVV10, with Bader's analysis of the density", "program": "our DFT code", "known_error": "In our tests on over 100 crystals, our DFT code's and VASP's mean charges of an element differed by 0.01 e in the median, and by about 0.3 e at most, in perchlorates, where our DFT code's match a calculation with all the electrons."}, "notes": ["A Bader charge is not an oxidation state: in a salt it's usually smaller, and in an alloy it also counts how the atoms share the space.", "Our own script averages the atoms' charges, and gives any maximum of the density on a bond between two like atoms of a non-metal or metalloid to those atoms.", "The values leave out spin–orbit coupling.", "The remaining notes are on the crystal's structure and ground state.", "Nearly all the compounds of Cm and Fr from which the hull is built are copies of like elements' compounds, so a missing competing phase is likelier than usual.", "The gap of a halide in r²SCAN+rVV10 is typically 25 to 35% too narrow, by our tests.", "With spin–orbit coupling a gap in r²SCAN+rVV10 is usually too narrow, so it needn't be nearer the real one than the gap without.", "r²SCAN+rVV10 can choose the wrong magnetic order, or give one to a crystal that really has none."], "caution": "The crystal's structure or ground state is in some doubt; see the notes after the results.", "values": {"mean_charges_e": {"Fr": 0.91, "Rb": 0.84, "Cm": 2.04, "Cl": -0.78}, "mean_basin_volumes_Å3": {"Fr": 49.4, "Rb": 25.2, "Cm": 18.6, "Cl": 38.0}}, "structure": {"cell": {"a": 11.461}, "sites": [["Fr", "8c", 0.25, 0.25, 0.25], ["Rb", "4a", 0, 0, 0], ["Cm", "4b", 0.5, 0.5, 0.5], ["Cl", "24e", 0.2661, 0, 0]], "relaxed_in": "r²SCAN+rVV10", "starting_structure": "a guess, made by putting other elements into another crystal's structure, with its cell estimated from like compounds, by learned potentials and a fit to DFT's volumes"}, "ground_state": {"method": "r²SCAN+rVV10", "program": "our DFT code", "energy_above_hull_meV_per_atom": 35, "magnetic_order": "ferromagnetic", "kind_of_order_is_decided_in_this_method": false}, "notes_on_the_results": {"notes": ["The remaining notes are on the crystal's structure and ground state.", "The magnetic order is undecided, since the lowest states are too close to rank with confidence. The spins lie 8.1 Å or more apart and hardly couple, so they would be paramagnetic at all but the lowest temperatures.", "The gap depends on the order: in r²SCAN+rVV10 and on the same k-points, another state, with opposed spins and no net moment, has a gap that is 0.06 eV wider."]}, "run_times": {"this_property": ["Our DFT code, r²SCAN+rVV10 single point with Bader charges (10 atoms, 128 k-points, spin-polarised): 39 s on 4 vCPUs (AMD EPYC)."]}}